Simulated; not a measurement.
{"series": "Single impacts of Cl at 5 eV on Si(100)-(2×1), with one F on each dimer atom, along the normal", "what_changes": "the aim", "about": "These values are gathered from the members' own records, and the series may have further members that aren't given here. A pair of members is compared in the methods that have both. The methods disagree on it if two put it in opposite orders, each by more than any stated margin, and it's otherwise too close to tell if one is within that margin. Signs are counted likewise. A percentage is null where the mean size is within the margin. Agreement between methods doesn't show that they're right.", "quantities": [{"quantity": "the share of its energy that the projectile takes away, in %", "methods_and_checks": ["Each value is from one trajectory of a neutral atom into a slab at rest, by Born–Oppenheimer dynamics in VASP in the functional that is named. It hasn't been checked against measurements. The periodic cells are small, which can change what leaves and the damage. Such cells were tested against much larger ones with Ar, on a learned potential. Where either cell lost an atom off its top, both lost as many in about 70%. The counts of broken bonds differed by 28% of their mean. Bonds are judged by distance."], "members": [{"member": "a point 0.1 Å from the highest Si atom", "note": "In r²SCAN: The Cl stays, and once relaxed lies 1.9 Å above the host's top, bonded to 1 Si (2.06 Å). Nothing leaves within 390 fs. Once relaxed, atoms of the slab that have moved by over 1 Å: 1 F (it began 1.5 Å above the host's top). The furthest move is 2.13 Å. Bonds between its remaining atoms that are broken: 1 Si–Si. New ones: none.", "r²SCAN": 0.0}, {"member": "point 1 of an evenly scattered sequence", "note": "In r²SCAN: The Cl stays, and once relaxed lies 1.7 Å above the host's top, bonded to 1 Si (2.03 Å). Nothing leaves within 314 fs. Once relaxed, atoms of the slab that have moved by over 1 Å: 1 F (it began 1.5 Å above the host's top). The furthest move is 1.99 Å. Bonds between its remaining atoms that are broken: 1 Si–Si. New ones: 1 Si–F (1.80 Å). Its own record lists a doubt.", "r²SCAN": 0.0}]}, {"quantity": "the projectile's greatest depth beneath the host's highest atom, in Å", "methods_and_checks": ["Each value is from one trajectory of a neutral atom into a slab at rest, by Born–Oppenheimer dynamics in VASP in the functional that is named. It hasn't been checked against measurements."], "members": [{"member": "a point 0.1 Å from the highest Si atom", "r²SCAN": -0.6}, {"member": "point 1 of an evenly scattered sequence", "note": "Its own record lists a doubt.", "r²SCAN": 1.27}]}, {"quantity": "the greatest kinetic energy of any of the slab's atoms, in eV", "methods_and_checks": ["Each value is from one trajectory of a neutral atom into a slab at rest, by Born–Oppenheimer dynamics in VASP in the functional that is named. It hasn't been checked against measurements."], "members": [{"member": "a point 0.1 Å from the highest Si atom", "r²SCAN": 3.07}, {"member": "point 1 of an evenly scattered sequence", "note": "Its own record lists a doubt.", "r²SCAN": 0.55}]}, {"quantity": "the potential energy at the step with the greatest force on the projectile, in eV", "methods_and_checks": ["Single points in VASP on structures from one r²SCAN trajectory for each member, counted from the slab at rest and the projectile far away. All the methods share those structures, and what an impact leaves is partly chance, so their agreement doesn't make a jump between members a trend. No such energy has been checked against a measurement."], "members": [{"member": "a point 0.1 Å from the highest Si atom", "r²SCAN": 1.79, "r²SCAN+rVV10": 1.69, "PBEsol": 1.46, "RPBE": 1.99}, {"member": "point 1 of an evenly scattered sequence", "note": "Its own record lists a doubt.", "r²SCAN": 2.36, "r²SCAN+rVV10": 2.14, "PBEsol": 1.33, "RPBE": 2.69}], "agreement": {"margin": 0.2, "all methods": {"on_each_member's_sign": {"agree": 2, "disagree": 0}, "on_each_pair's_order": {"agree": 0, "disagree": 0, "too_close_to_tell": 1}}, "r²SCAN+rVV10 against r²SCAN": {"on_each_member's_sign": {"agree": 2, "disagree": 0}, "on_each_pair's_order": {"agree": 1, "disagree": 0}, "mean_difference": -0.16, "mean_absolute_difference_as_percent_of_the_mean_size": 7.7, "mean_absolute_difference_in_changes_between_members_as_percent_of_their_mean_size": 21.1}, "PBEsol against r²SCAN": {"on_each_member's_sign": {"agree": 2, "disagree": 0}, "on_each_pair's_order": {"agree": 0, "disagree": 0, "too_close_to_tell": 1}, "mean_difference": -0.68, "mean_absolute_difference_as_percent_of_the_mean_size": 32.8, "mean_absolute_difference_in_changes_between_members_as_percent_of_their_mean_size": 122.8}, "RPBE against r²SCAN": {"on_each_member's_sign": {"agree": 2, "disagree": 0}, "on_each_pair's_order": {"agree": 1, "disagree": 0}, "mean_difference": 0.265, "mean_absolute_difference_as_percent_of_the_mean_size": 12.8, "mean_absolute_difference_in_changes_between_members_as_percent_of_their_mean_size": 22.8}}}]}